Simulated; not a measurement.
{"property": "nucleation of a metal on a surface: a small cluster, flat against heaped", "metal": "Bi", "atoms": 5, "substrate": "monolayer MoS₂", "series": ["Bi clusters on monolayer MoS₂, by the number of atoms", "Clusters of 5 atoms on monolayer MoS₂, by the metal", "Clusters of 5 Bi atoms, by the substrate"], "slab": "It's one free-standing layer. Its cell has 48 atoms.", "method": "Plane-wave PAW DFT, with a dipole correction, a 2×2 k-mesh and 0.03 eV of Gaussian smearing, from which the energies are extrapolated to none. r²SCAN+rVV10 (cutoff 450 eV) chose the structures. PBEsol (420 eV) and rev-vdW-DF2 (420 eV) relaxed those again wherever they give a value, with no wider search. Each of these has its own lattice constant. In the DFT code each final energy had a search for lower electronic states with collinear spins, which doesn't try every magnetic order. There is no spin–orbit, zero-point or thermal term, and no vibrations were calculated. The free atom is in each method's lowest state, which needn't be the real atom's.", "search": "The learned potentials PET-MAD-S v1.6.0 and PET-OMat-S v1.0.0 (with D3) and a third one relaxed 486 random, grown and altered starts, and any that split or came within 4.3 Å of its periodic image was dropped. r²SCAN+rVV10 at 450 eV on a 1×1 k-mesh shifted off Γ began to relax 15 of their low structures, and went on with 5, of which 3 had the full settings. A potential also chose some of the relaxations' steps, but every structure here ends on DFT's own forces (at most 0.06 eV/Å, or 0.08 in the other relaxed methods).", "definitions": "A cluster is heaped if an atom sits on top of others, or stands over 1.2 Å above one and clearly further from the slab, so an upright one counts. Any other is called flat, and can be tilted, puckered or even three-dimensional. Either may be a saddle. One under which a bond of the slab has parted counts apart, as reacted. Reactions, alloying and defects weren't searched for. But for their difference, the energies are of the lower of flat and heaped, and a positive binding is a gain.", "known_errors": "This method missed our own marks against measurements. In r²SCAN+rVV10, dimers' binding on metals had a median error of 47% (0.09 eV; always guessing the measured median gives 34%), too strong in 6 of 14, with the right sign in 10 of 11 changes over 0.1 eV. Lone atoms' binding, nearly all on metals, had a median error of 26% (0.53 eV; always guessing the measured median gives 15%), too strong in 21 of 26, with the right sign in 48 of 62 changes over 0.1 eV. Whether the flat cluster of six is the lower gave the observed wetting in 50 of 59 pairs, and wrongly said 'wets' in 9 and 'does not wet' in 0, while guessing that metals alone are wetted gets 50. No nitride, silica or passivated face was among these. A search of twice the effort from another seed, on 25 random pairs of this sort, ended over 0.1 eV lower for 8 of 129 structures and as much higher for 1 (by at most 1.2 eV, or 11% of that one's binding against free atoms). It found 6 forms that the first hadn't, and missed 3. With a denser mesh (and a metal one layer thicker) or a wider sheet, the binding per atom of 12 clusters of four against free atoms moved by at most 0.09 eV (2%). Heaped less flat moved by at most 0.11 eV (10% of its mean size), but for one case whose new search missed the lowest heap, by 2.0 eV.", "doubts": ["Some of these results are doubtful; see the notes after them."], "energies_eV": {"heaped less flat, for the whole cluster (positive if flat is lower)": {"r²SCAN+rVV10": -0.92, "PBEsol": -1.11, "rev-vdW-DF2": -0.87}, "binding per atom, against lone adatoms": {"r²SCAN+rVV10": 1.68, "PBEsol": 2.02, "rev-vdW-DF2": 1.88}, "binding of the last atom, against a lone adatom": {"r²SCAN+rVV10": 1.13, "PBEsol": 1.49, "rev-vdW-DF2": 1.37}, "binding per atom, against free atoms": {"r²SCAN+rVV10": 2.01, "PBEsol": 2.36, "rev-vdW-DF2": 2.3}, "binding against two clusters, of 3 and 2 atoms": {"r²SCAN+rVV10": 2.28, "PBEsol": 2.41, "rev-vdW-DF2": 2.05}}, "agreement_on_the_sign": {"heaped less flat, for the whole cluster (positive if flat is lower)": "all 3 methods agree", "binding per atom, against lone adatoms": "all 3 methods agree"}, "structures_in_r²SCAN+rVV10": {"surface_cell_ang": [[12.69, 0.0], [6.34, 10.99]], "flat": {"shape": "planar", "raised_atoms": 0, "distances_between_neighbours_ang": [2.83, 2.85, 2.89, 2.9, 2.95], "each_atom's_nearest_in_the_slab_ang": ["S 3.69", "S 3.44", "S 3.39", "S 3.47", "S 3.53"], "heights_over_the_clean_slab's_highest_atom_but_H_ang": [3.53, 3.32, 3.35, 3.42, 3.14], "largest_move_of_a_slab_atom_but_H_ang": 0.02, "bader_charge_e": 0.34, "atoms'_Hirshfeld_moments_muB": [0.5, 0.4, 0.3, -0.2, -0.2], "moment_of_the_cell_muB": 1.0, "highest_filled_and_lowest_empty_level_on_the_mesh_from_the_vacuum_eV": [-5.03, -4.55], "binding_within_the_cluster_lifted_off_and_frozen_eV": 8.03, "binding_of_that_frozen_cluster_to_the_slab_eV": 1.08, "distance_to_its_periodic_image_ang": 8.1, "atoms_from_its_middle_ang": ["Bi -2.27 -0.79 0.18", "Bi 2.33 -0.76 -0.03", "Bi 1.36 2.03 0.00", "Bi -1.47 1.99 0.07", "Bi 0.05 -2.47 -0.21"], "nearest_slab_atoms_ang": ["S 1.51 2.44 -3.37", "S 3.10 -0.31 -3.35", "S -1.65 2.44 -3.37", "S 1.53 -3.07 -3.36", "S -1.66 -3.06 -3.35", "S -3.25 -0.31 -3.35", "S -0.07 -0.31 -3.34"]}, "heaped": {"shape": "three-dimensional", "raised_atoms": 1, "distances_between_neighbours_ang": [3.0, 3.0, 3.0, 3.0, 3.08, 3.09, 3.1, 3.16], "each_atom's_nearest_in_the_slab_ang": ["S 3.46", "S 5.52", "S 3.48", "S 3.60", "S 3.40"], "heights_over_the_clean_slab's_highest_atom_but_H_ang": [3.09, 5.5, 3.33, 3.33, 3.19], "largest_move_of_a_slab_atom_but_H_ang": 0.02, "bader_charge_e": 0.5, "atoms'_Hirshfeld_moments_muB": [0.2, -0.1, 0.1, 0.2, 0.1], "moment_of_the_cell_muB": 1.0, "highest_filled_and_lowest_empty_level_on_the_mesh_from_the_vacuum_eV": [-3.56, -3.43], "binding_within_the_cluster_lifted_off_and_frozen_eV": 8.83, "binding_of_that_frozen_cluster_to_the_slab_eV": 1.19, "distance_to_its_periodic_image_ang": 8.5, "atoms_from_its_middle_ang": ["Bi -1.93 0.85 -0.60", "Bi -0.07 -0.02 1.82", "Bi 0.86 1.95 -0.36", "Bi 1.96 -0.84 -0.36", "Bi -0.82 -1.94 -0.50"], "nearest_slab_atoms_ang": ["S -1.68 -2.73 -3.69", "S -3.26 0.01 -3.68", "S 1.49 2.76 -3.69", "S 3.07 0.01 -3.68", "S -1.68 2.76 -3.67", "S -0.10 0.02 -3.70", "S 1.49 -2.73 -3.68"]}}, "lone_adatom": {"binding_against_the_free_atom_eV": {"r²SCAN+rVV10": 0.32, "PBEsol": 0.33, "rev-vdW-DF2": 0.42}, "in_r²SCAN+rVV10": {"each_atom's_nearest_in_the_slab_ang": ["S 3.49"], "heights_over_the_clean_slab's_highest_atom_but_H_ang": [2.97], "largest_move_of_a_slab_atom_but_H_ang": 0.01, "bader_charge_e": 0.16, "atoms'_Hirshfeld_moments_muB": [2.6], "moment_of_the_cell_muB": 3.0, "highest_filled_and_lowest_empty_level_on_the_mesh_from_the_vacuum_eV": [-5.26, -4.05]}}, "free_atom's_unpaired_electrons": {"r²SCAN+rVV10": 3.0, "PBEsol": 3.0, "rev-vdW-DF2": 3.0, "HSE06+D3(BJ)": 3.0}, "clean_slab_in_r²SCAN+rVV10": {"band_edges_from_the_vacuum_on_a_3x3_mesh_through_Gamma_eV": [-6.16, -4.39]}, "other_runs": "Those of the lone adatom, the clean slab and the other references are in this pair's record of two atoms, and each smaller cluster's in its own.", "notes_on_the_results": {"doubts": ["The program questioned the state or energy of the heaped cluster in r²SCAN+rVV10 (unconfirmed_state)."]}, "run_times": ["relaxations with a learned potential, and not DFT, 5 runs (53 atoms): 1 to 16 s each on one shared H100.", "search for a cluster's structures on the learned potential PET-MAD-S v1.6.0 (53 atoms): 257 s on 8 vCPUs (AMD EPYC).", "search for a cluster's structures on the learned potential PET-OMat-S v1.0.0 (53 atoms): 316 s on 8 vCPUs (AMD EPYC).", "r²SCAN+rVV10 points of a first look at a cluster, in the DFT code, 8 runs (53 atoms): 59 to 213 s each on 8 vCPUs (AMD EPYC, AMD EPYC 9755, Intel Xeon).", "r²SCAN+rVV10 points of a first look at a cluster (first steps chosen on PET-MAD-S v1.6.0, corrected to them), in the DFT code, 3 runs (53 atoms): 132 to 162 s each on 8 vCPUs (AMD EPYC, AMD EPYC 9755).", "r²SCAN+rVV10 points of a first look at a cluster (first steps chosen on PET-OMat-S v1.0.0, corrected to them), in the DFT code, 4 runs (53 atoms): 117 to 188 s each on 8 vCPUs (AMD EPYC, AMD EPYC 9755, Intel Xeon).", "r²SCAN+rVV10 points that relax a cluster, in the DFT code, 2 runs (53 atoms): 70 to 111 s each on 8 vCPUs (AMD EPYC).", "r²SCAN+rVV10 points that relax a cluster (first steps chosen on PET-OMat-S v1.0.0, corrected to them), in the DFT code, 2 runs (53 atoms): 89 to 319 s each on 8 vCPUs (AMD EPYC).", "r²SCAN+rVV10 points that relax a cluster, with the search for lower states, in the DFT code, 2 runs (53 atoms): 509 to 970 s each on 16 vCPUs (Intel Xeon).", "r²SCAN+rVV10 points that relax a cluster, with the search for lower states (first steps chosen on PET-OMat-S v1.0.0, corrected to them), in the DFT code (53 atoms): 910 s on 16 vCPUs (Intel Xeon).", "PBEsol points that relax a cluster, with the search for lower states, in the DFT code (53 atoms): 163 s on 16 vCPUs (Intel Xeon 6975P-C).", "rev-vdW-DF2 points that relax a cluster, with the search for lower states, in the DFT code (53 atoms): 168 s on 16 vCPUs (Intel Xeon).", "r²SCAN+rVV10 single points of a cluster lifted off its slab, with the search for lower states, in the DFT code, 2 runs (5 atoms): 172 to 231 s each on 8 vCPUs (AMD EPYC 9755, Intel Xeon).", "PBEsol points that relax a cluster, with the search for lower states (first steps chosen on PET-OMat-S v1.0.0, corrected to them), in the DFT code (53 atoms): 431 s on 16 vCPUs (Intel Xeon).", "rev-vdW-DF2 points that relax a cluster, with the search for lower states (first steps chosen on PET-OMat-S v1.0.0, corrected to them), in the DFT code (53 atoms): 155 s on 16 vCPUs (AMD EPYC)."]}